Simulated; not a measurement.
{"formula": "Y2Pt4Ga5", "space_group": "Fmmm", "property": "orbital make-up of the electronic states", "method": {"name": "r²SCAN, with Löwdin's projections of the states", "program": "our DFT code", "known_error": "In our tests on 61 crystals, our DFT code and VASP agreed within 0.05 eV on a centre and 1 point on a share nine times in ten, but another choice of orbitals often changes a share by 10 to 60% of itself, and typically moves a centre by 0.1 eV, or by 0.3 for an early metal's d and 0.7 for a metal's p."}, "notes": ["Our DFT code projects the states on free atoms' orbitals, made orthogonal by Löwdin's method, and our own script averages over energy, so counts and shares are approximate.", "A shell's centre is the mean energy of the middle 80% of its filled states, over all its element's atoms, and its marks are the means around their 10% and 90% points. Its count includes its share of the bonds, so a formally empty shell has one too.", "Energies are from the Fermi level, and states are counted down to −12 eV, or −17 for Y 4d, Ga 4s and Ga 4p. A shell may have gaps between its marks, so its centre is a mean and needn't be a level. Weight in a distant band can pull a mark far out, and the centre too.", "Densities of states are of both spins, and are converged to about 5%, except beside narrow peaks and in dips. Those at the Fermi level are averaged over about 0.1 eV, so beside a steep edge they take in its tail.", "The rest of the states lies in shells that aren't named, such as most elements' outer s, or in no orbital, as between the atoms. Most metals' empty p shells aren't projected on, so their neighbours' counts and shares take in part of that weight.", "The d shell of Y is wide enough to take in part of the neighbours' states, so its weight in the filled states and at the Fermi level can be too high.", "These states are calculated without spin–orbit coupling, which would split Pt 5d."], "values": {"filled_shells": {"Y 4d": {"electrons_per_atom": 2.0, "centre_eV": -2.8, "lower_mark_eV": -7.1, "upper_mark_eV": -0.6}, "Pt 5d": {"electrons_per_atom": 9.0, "centre_eV": -3.8, "lower_mark_eV": -5.6, "upper_mark_eV": -1.9}, "Ga 4s": {"electrons_per_atom": 1.0, "centre_eV": -7.52, "lower_mark_eV": -10.5, "upper_mark_eV": -2.4}, "Ga 4p": {"electrons_per_atom": 2.3, "centre_eV": -4.07, "lower_mark_eV": -8.5, "upper_mark_eV": -0.8}}, "states_at_the_fermi_level_per_eV_per_atom": 0.25, "mean_states_per_eV_per_atom_in_ranges_from_the_fermi_level": {"−1.5 to 0 eV": 0.4, "−0.3 to 0 eV": 0.2, "0 to 0.3 eV": 0.27, "0 to 1.5 eV": 0.3}, "shares_at_the_fermi_level_percent": {"Ga 4p": 38, "Pt 5d": 27, "Y 4d": 22, "Ga 4s": 5, "the rest": 7}, "states_at_the_fermi_level_per_eV_per_atom_of_its_element": {"Y 4d": 0.3, "Pt 5d": 0.19, "Ga 4s": 0.025, "Ga 4p": 0.21}}, "structure": {"cell": {"a": 5.367, "b": 9.152, "c": 16.286}, "sites": [["Y", "8i", 0, 0, 0.3727], ["Pt", "16m", 0, 0.158, 0.1309], ["Ga", "4a", 0, 0, 0], ["Ga", "8e", 0.25, 0.25, 0], ["Ga", "8f", 0.25, 0.25, 0.25]], "relaxed_in": "r²SCAN", "starting_structure": "a guess, made by putting other elements into a known structure and scaling its cell"}, "ground_state": {"method": "r²SCAN", "program": "our DFT code", "energy_above_hull_meV_per_atom": 73, "magnetic_order": "none"}, "notes_on_the_results": {"notes": ["Within 1.5 eV of the Fermi level the density of states, per eV and atom and averaged over about 0.1 eV, is highest (0.53) at −0.65 eV. Within 1.5 eV of the Fermi level it is lowest (0.17) at −0.30 eV."]}, "run_times": {"this_property": ["Our DFT code, r²SCAN single point with density of states (11 atoms, 8×8×8 k-mesh, 15×15×15 k-mesh for the density of states): 46 s on 16 vCPUs (AMD EPYC)."]}}